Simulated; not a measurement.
{"material": "Pn-3m Cu₂O(110) on Fm-3m MgO(100)", "family": "junctions of semiconductors and insulators", "design": {"substrate": "MgO", "film": "Cu2O", "fit": 1}, "method": "One abrupt interface between two stoichiometric slabs in vacuum, at 0 K, with the film strained to the substrate. Indices are on the axes of each space group's standard setting. Each crystal was relaxed beforehand in r²SCAN+rVV10 in VASP. The learned potential PET-MAD ranked its faces and endings, and with D3 chose the arrangement, and but for magnetic metals and some other magnets set the film's thinning and inner displacements and each slab's far face, which DFT holds as they are. r²SCAN+rVV10 in our DFT code (PAW, 480 eV, dipole correction) relaxed up to 6 Å on each side of the interface, and the same atoms of each slab alone, for up to three pairs of endings. The values are those of the pair with the highest work of separation less the cost of its two cuts, which is the potential's less what the bare slabs gain in DFT. Band edges are those of the unstrained bulk crystals in HSE06, plus any spin–orbit shift from r²SCAN in VASP, lined up by the atoms' potentials in each slab's middle, and followed to the interface along any field there.", "check_against_measurements": {"summary": "The valence offsets were compared with published measurements on 103 pairs, whatever face was measured, and the conduction offsets on 40, many of them derived from measured gaps. They were 0.91 and 0.93 eV off (root mean square). Half of the valence offsets were within 0.38 eV, but 19 missed by over 1 eV, and the worst by 3.9 eV. Sorted afterwards, those with a face that is said to be made neutral by a partly filled plane, or with a warning of a field, did no better than predicting no change, and those with a gap of over 6 eV were about 1.2 eV off. The work and the dipole are unchecked. About a fifth of the library was added after this comparison: most of its magnets, ordered alloys and semimetals, every crystal of over 24 atoms, and those with Pr, Nd or a noble gas.", "properties": {"valence offset": {"bar": "missed, with a mean error in a change of 0.92 eV, against a bar of 0.35 and 1.76 for predicting no change", "least_change_taken_as_resolved": "0.95 eV"}, "conduction offset": {"bar": "missed, with a mean error in a change of 0.70 eV, against a bar of 0.35 and 1.42 for predicting no change", "least_change_taken_as_resolved": "0.95 eV"}}}, "known_limit": "Our DFT code often warns that a k-mesh, which is shifted off Γ, lacks the crystal's symmetry. For 107 bulk crystals with that warning, the HSE06 gaps were within 0.1 eV of VASP's. Its effect on the slabs is untested.", "warnings": ["Nothing tests how far the two crystals would react in time, or whether this interface could be grown. Other faces, endings or oxygen contents can give very different values."], "caution": "Some of these results are doubtful; see the notes after them.", "substrate": {"formula": "MgO", "space_group": "Fm-3m", "lattice_lengths_A": [4.185, 4.185, 4.185], "face": "(100)", "cells_in_the_ending": 1, "outer_planes_before_relaxing": "MgO, MgO at 2.1 Å", "on_the_relaxed_bare_face": "each element's outermost atom lies at a depth of 0.0 Å for O and 0.0 Å for Mg", "hse06_gap_eV": 6.69, "r2scan_rvv10_gap_without_spin_orbit_coupling_eV": 5.78, "spin_orbit_coupling_included": false, "bare_ionisation_energy_eV": 6.3, "bare_electron_affinity_eV": -0.39}, "film": {"formula": "Cu2O", "space_group": "Pn-3m", "lattice_lengths_A": [4.24, 4.24, 4.24], "face": "(110)", "cells_in_the_ending": 1, "outer_planes_before_relaxing": "Cu, Cu₂O₂ at 1.5 Å, Cu₂ at 3.0 Å (the cut goes through a plane of Cu₂, and leaves it partly filled, with Cu)", "on_the_relaxed_bare_face": "each element's outermost atom lies at a depth of 0.0 Å for Cu and 0.4 Å for O", "note": "The lattice lengths are the unstrained crystal's, and the bare levels the strained film's.", "hse06_gap_eV": 1.95, "r2scan_rvv10_gap_without_spin_orbit_coupling_eV": 0.79, "spin_orbit_coupling_included": true, "bare_ionisation_energy_eV": 5.25, "bare_electron_affinity_eV": 3.3}, "fit": "2 cells of Cu₂O(110) on 6 of MgO(100), with [1-10] along [011], in 52.5 Å² and 204 atoms; the film is strained by +4.7% and −1.3% in the plane and −2.8% along its normal", "values": {"valence_offset_eV": 1.78, "conduction_offset_eV": -2.96, "work_of_separation_J_per_m2": 0.93, "shortest_distance_across_A": 2.03, "interface_dipole_eV": 0.73, "alignment": "straddling (type I), with the lower conduction edge in Cu₂O and the higher valence edge in Cu₂O"}, "standard_errors": {}, "definitions": {"valence_offset_eV": "The film's valence edge less the substrate's.", "conduction_offset_eV": "The film's conduction edge less the substrate's.", "work_of_separation_J_per_m2": "The energy to part the interface into two relaxed slabs, with the film still strained.", "shortest_distance_across_A": "The shortest distance between an atom of the substrate and one of the film.", "interface_dipole_eV": "How far joining raises the film's levels against the substrate's, from where a common vacuum level puts them."}, "search": ["the learned potential PET-MAD, with D3's dispersion, relaxed 32 placings, and has a work of separation of 1.13 J/m² for this one", "MgO ends, before relaxing and in one cell of its face, in MgO, MgO at 2.1 Å", "Cu₂O ends, before relaxing and in one cell of its face, in Cu, Cu₂O₂ at 1.5 Å, Cu₂ at 3.0 Å (the cut goes through a plane of Cu₂, and leaves it partly filled, with Cu)"], "other_endings": [], "bonding": "shortest distance across 2.03 Å (Cu–O, the film's atom first); contacts within 1.17 times their covalent radii and 0.7 Å of both atoms' shortest: Cu–O 3.8 per nm² at 2.03–2.11 Å, O–Mg 3.8 per nm² at 2.33 Å, Cu–Mg 5.7 per nm² at 2.67–2.69 Å", "structure": {"cell_A": [[5.918, 0.0, 0.0], [0.0, 8.877, 0.0], [0.0, 0.0, 53.76]], "symbols": "Mg O Mg O Mg O Mg O Mg O Mg O Mg O Mg O Mg O Mg O Mg O Mg O Mg O Mg O Mg O Mg O Mg O Mg O Mg O Mg O Mg O Mg O Mg O Mg O Mg O Mg O Mg O Mg O Mg O Mg O Mg O Mg O Mg O Mg O Mg O Mg O Mg O Mg O Mg O Mg O Mg O Mg O Mg O Mg O Mg O Mg O Mg O Mg O Mg O Mg O Mg O Mg O Mg O Mg O Cu Cu Cu O O Cu Cu Cu Cu O O Cu Cu Cu Cu O O Cu Cu Cu Cu O O Cu Cu Cu Cu O O Cu Cu Cu Cu O O Cu Cu Cu Cu O O Cu Cu Cu Cu O O Cu Cu Cu Cu O O Cu Cu Cu Cu O O Cu Cu Cu Cu O O Cu Cu Cu Cu O O Cu Cu Cu Cu O O Cu Cu Cu Cu O O Cu Cu Cu Cu O O Cu Cu Cu Cu O O Cu", "substrate_atoms": 108, "positions_from_the_learned_potential_A": [[5.92, 8.88, 6.76], [1.48, 1.48, 6.74], [1.48, 1.48, 8.84], [5.92, 8.88, 8.86], [2.96, 2.96, 10.94], [1.48, 1.48, 10.96], [1.48, 1.48, 13.04], [0.0, 2.96, 13.04], [0.0, 0.0, 15.13], [1.48, 1.48, 15.13], [1.48, 1.48, 17.22], [2.96, 0.0, 17.22], [0.0, 0.0, 19.32], [1.48, 1.48, 19.3], [1.48, 1.49, 21.42], [0.0, 0.0, 21.38], [0.05, 8.85, 23.57], [1.47, 1.46, 23.46], [5.92, 2.96, 6.76], [1.48, 4.44, 6.74], [1.48, 4.44, 8.84], [5.92, 2.96, 8.86], [2.96, 5.92, 10.94], [1.48, 4.44, 10.96], [1.48, 4.44, 13.04], [0.0, 5.92, 13.04], [0.0, 2.96, 15.13], [1.48, 4.44, 15.13], [1.48, 4.44, 17.22], [2.96, 2.96, 17.22], [5.92, 2.96, 19.33], [1.48, 4.44, 19.3], [1.5, 4.43, 21.43], [5.91, 2.97, 21.41], [0.03, 2.97, 23.5], [1.48, 4.44, 23.5], [5.92, 5.92, 6.76], [1.48, 7.4, 6.74], [1.48, 7.4, 8.84], [5.92, 5.92, 8.86], [2.96, 8.88, 10.94], [1.48, 7.4, 10.96], [1.48, 7.4, 13.04], [0.0, 8.88, 13.04], [0.0, 5.92, 15.13], [1.48, 7.4, 15.13], [1.48, 7.4, 17.22], [2.96, 5.92, 17.22], [5.92, 5.91, 19.33], [1.48, 7.4, 19.3], [1.48, 7.4, 21.39], [5.92, 5.91, 21.39], [0.03, 5.94, 23.44], [1.48, 7.4, 23.45], [2.96, 8.88, 6.76], [4.44, 1.48, 6.74], [4.44, 1.48, 8.84], [2.96, 8.88, 8.86], [5.92, 2.96, 10.94], [4.44, 1.48, 10.96], [4.44, 1.48, 13.04], [2.96, 2.96, 13.04], [2.96, 0.0, 15.13], [4.44, 1.48, 15.13], [4.44, 1.48, 17.22], [5.92, 8.88, 17.22], [2.96, 0.0, 19.32], [4.44, 1.48, 19.3], [4.44, 1.48, 21.42], [2.97, 0.01, 21.38], [2.94, 8.86, 23.44], [4.46, 1.48, 23.49], [2.96, 2.96, 6.76], [4.44, 4.44, 6.74], [4.44, 4.44, 8.84], [2.96, 2.96, 8.86], [5.92, 5.92, 10.94], [4.44, 4.44, 10.96], [4.44, 4.44, 13.04], [2.96, 5.92, 13.04], [2.96, 2.96, 15.13], [4.44, 4.44, 15.13], [4.44, 4.44, 17.22], [5.92, 2.96, 17.22], [2.96, 2.96, 19.33], [4.44, 4.44, 19.3], [4.42, 4.44, 21.44], [2.97, 2.96, 21.41], [2.92, 2.93, 23.67], [4.44, 4.45, 23.57], [2.96, 5.92, 6.76], [4.44, 7.4, 6.74], [4.44, 7.4, 8.84], [2.96, 5.92, 8.86], [5.92, 8.88, 10.94], [4.44, 7.4, 10.96], [4.44, 7.4, 13.04], [2.96, 8.88, 13.04], [2.96, 5.92, 15.13], [4.44, 7.4, 15.13], [4.44, 7.4, 17.22], [5.92, 5.92, 17.22], [2.96, 5.91, 19.33], [4.44, 7.4, 19.29], [4.44, 7.4, 21.41], [2.96, 5.92, 21.4], [2.91, 5.96, 23.61], [4.45, 7.41, 23.45], [2.97, 1.84, 47.02], [4.51, 3.5, 46.3], [1.43, 3.5, 46.29], [2.97, 0.06, 46.37], [0.01, 2.38, 46.41], [0.02, 1.24, 45.0], [2.98, 0.99, 44.73], [1.51, 3.44, 43.47], [4.44, 3.44, 43.47], [0.02, 0.09, 43.54], [2.98, 2.32, 43.43], [2.98, 1.14, 42.04], [0.02, 1.14, 42.04], [4.46, 3.36, 40.58], [1.5, 3.36, 40.58], [2.98, 0.02, 40.58], [0.02, 2.26, 40.58], [0.02, 1.14, 39.12], [2.98, 1.14, 39.12], [1.5, 3.36, 37.67], [4.46, 3.36, 37.67], [0.02, 0.02, 37.67], [2.98, 2.26, 37.67], [2.98, 1.14, 36.21], [0.02, 1.14, 36.21], [4.46, 3.36, 34.75], [1.5, 3.36, 34.75], [2.98, 0.02, 34.75], [0.02, 2.26, 34.75], [0.02, 1.14, 33.3], [2.98, 1.14, 33.3], [1.5, 3.36, 31.84], [4.46, 3.36, 31.84], [0.02, 0.02, 31.84], [2.98, 2.26, 31.84], [2.98, 1.14, 30.38], [0.02, 1.14, 30.38], [4.48, 3.31, 29.12], [1.52, 3.28, 29.0], [2.98, 0.09, 28.88], [0.04, 2.18, 28.89], [0.16, 0.97, 27.44], [2.81, 1.07, 27.31], [1.49, 3.19, 26.34], [4.4, 3.15, 26.64], [0.02, 8.7, 25.91], [2.96, 2.25, 25.81], [4.52, 1.07, 25.5], [2.97, 6.28, 47.02], [4.51, 7.94, 46.3], [1.43, 7.94, 46.29], [2.97, 4.5, 46.37], [0.01, 6.82, 46.41], [0.02, 5.67, 45.0], [2.98, 5.43, 44.73], [1.51, 7.88, 43.47], [4.44, 7.88, 43.47], [0.02, 4.53, 43.54], [2.98, 6.76, 43.43], [2.98, 5.58, 42.04], [0.02, 5.58, 42.04], [4.46, 7.8, 40.58], [1.5, 7.8, 40.58], [2.98, 4.46, 40.58], [0.02, 6.7, 40.58], [0.02, 5.58, 39.12], [2.98, 5.58, 39.12], [1.5, 7.8, 37.67], [4.46, 7.8, 37.67], [0.02, 4.46, 37.67], [2.98, 6.7, 37.67], [2.98, 5.58, 36.21], [0.02, 5.58, 36.21], [4.46, 7.8, 34.75], [1.5, 7.8, 34.75], [2.98, 4.46, 34.75], [0.02, 6.7, 34.75], [0.02, 5.58, 33.3], [2.98, 5.58, 33.3], [1.5, 7.8, 31.84], [4.46, 7.8, 31.84], [0.02, 4.46, 31.84], [2.98, 6.7, 31.84], [2.98, 5.58, 30.38], [0.02, 5.58, 30.38], [4.45, 7.86, 28.93], [1.52, 7.85, 28.9], [2.99, 4.41, 28.99], [0.02, 6.79, 29.01], [0.14, 5.55, 27.66], [2.82, 5.46, 27.46], [1.54, 7.61, 26.16], [4.39, 7.6, 26.2], [0.01, 4.24, 26.39], [2.95, 6.4, 25.82], [4.53, 5.26, 25.61]], "relaxed_positions_A": [[5.92, 8.88, 6.76], [1.48, 1.48, 6.74], [1.48, 1.48, 8.84], [5.92, 8.88, 8.86], [2.96, 2.96, 10.94], [1.48, 1.48, 10.96], [1.48, 1.48, 13.04], [0.0, 2.96, 13.04], [0.0, 0.0, 15.13], [1.48, 1.48, 15.13], [1.48, 1.48, 17.22], [2.96, 0.0, 17.22], [-0.0, 0.0, 19.32], [1.48, 1.49, 19.32], [1.48, 1.49, 21.42], [-0.0, 0.0, 21.41], [0.05, 8.85, 23.55], [1.47, 1.47, 23.48], [5.92, 2.96, 6.76], [1.48, 4.44, 6.74], [1.48, 4.44, 8.84], [5.92, 2.96, 8.86], [2.96, 5.92, 10.94], [1.48, 4.44, 10.96], [1.48, 4.44, 13.04], [0.0, 5.92, 13.04], [0.0, 2.96, 15.13], [1.48, 4.44, 15.13], [1.48, 4.44, 17.22], [2.96, 2.96, 17.22], [5.92, 2.96, 19.32], [1.48, 4.44, 19.33], [1.5, 4.43, 21.43], [5.91, 2.97, 21.43], [0.04, 2.97, 23.51], [1.48, 4.44, 23.53], [5.92, 5.92, 6.76], [1.48, 7.4, 6.74], [1.48, 7.4, 8.84], [5.92, 5.92, 8.86], [2.96, 8.88, 10.94], [1.48, 7.4, 10.96], [1.48, 7.4, 13.04], [0.0, 8.88, 13.04], [0.0, 5.92, 15.13], [1.48, 7.4, 15.13], [1.48, 7.4, 17.22], [2.96, 5.92, 17.22], [5.92, 5.91, 19.32], [1.48, 7.4, 19.32], [1.48, 7.4, 21.4], [5.92, 5.91, 21.41], [0.04, 5.94, 23.46], [1.48, 7.41, 23.49], [2.96, 8.88, 6.76], [4.44, 1.48, 6.74], [4.44, 1.48, 8.84], [2.96, 8.88, 8.86], [5.92, 2.96, 10.94], [4.44, 1.48, 10.96], [4.44, 1.48, 13.04], [2.96, 2.96, 13.04], [2.96, 0.0, 15.13], [4.44, 1.48, 15.13], [4.44, 1.48, 17.22], [5.92, 8.88, 17.22], [2.96, 0.0, 19.32], [4.44, 1.48, 19.32], [4.44, 1.48, 21.42], [2.96, 0.0, 21.4], [2.93, 8.86, 23.46], [4.46, 1.48, 23.55], [2.96, 2.96, 6.76], [4.44, 4.44, 6.74], [4.44, 4.44, 8.84], [2.96, 2.96, 8.86], [5.92, 5.92, 10.94], [4.44, 4.44, 10.96], [4.44, 4.44, 13.04], [2.96, 5.92, 13.04], [2.96, 2.96, 15.13], [4.44, 4.44, 15.13], [4.44, 4.44, 17.22], [5.92, 2.96, 17.22], [2.96, 2.96, 19.32], [4.44, 4.44, 19.32], [4.42, 4.44, 21.43], [2.97, 2.96, 21.44], [2.92, 2.93, 23.65], [4.44, 4.46, 23.63], [2.96, 5.92, 6.76], [4.44, 7.4, 6.74], [4.44, 7.4, 8.84], [2.96, 5.92, 8.86], [5.92, 8.88, 10.94], [4.44, 7.4, 10.96], [4.44, 7.4, 13.04], [2.96, 8.88, 13.04], [2.96, 5.92, 15.13], [4.44, 7.4, 15.13], [4.44, 7.4, 17.22], [5.92, 5.92, 17.22], [2.96, 5.92, 19.32], [4.44, 7.4, 19.32], [4.44, 7.4, 21.42], [2.96, 5.92, 21.43], [2.91, 5.96, 23.59], [4.45, 7.41, 23.5], [2.96, 1.82, 47.07], [4.51, 3.48, 46.35], [1.42, 3.48, 46.35], [2.97, 0.05, 46.42], [0.01, 2.37, 46.47], [0.01, 1.22, 45.05], [2.97, 0.97, 44.78], [1.51, 3.42, 43.52], [4.44, 3.42, 43.52], [0.01, 0.07, 43.59], [2.97, 2.3, 43.48], [2.97, 1.12, 42.09], [0.01, 1.12, 42.09], [4.45, 3.34, 40.63], [1.49, 3.34, 40.63], [2.97, -0.0, 40.63], [0.01, 2.25, 40.63], [0.01, 1.12, 39.18], [2.97, 1.12, 39.18], [1.49, 3.34, 37.72], [4.45, 3.34, 37.72], [0.01, -0.0, 37.72], [2.97, 2.25, 37.72], [2.97, 1.12, 36.26], [0.01, 1.12, 36.26], [4.45, 3.34, 34.81], [1.49, 3.34, 34.81], [2.97, -0.0, 34.81], [0.01, 2.25, 34.81], [0.01, 1.12, 33.35], [2.97, 1.12, 33.35], [1.49, 3.34, 31.89], [4.45, 3.34, 31.89], [0.01, -0.0, 31.89], [2.97, 2.25, 31.89], [2.97, 1.12, 30.44], [0.01, 1.12, 30.44], [4.47, 3.29, 29.16], [1.51, 3.28, 29.06], [2.97, 0.07, 28.92], [0.03, 2.17, 28.95], [0.12, 0.96, 27.49], [2.83, 1.08, 27.36], [1.5, 3.2, 26.37], [4.41, 3.12, 26.68], [0.01, 8.69, 25.98], [2.96, 2.24, 25.87], [4.51, 1.05, 25.53], [2.96, 6.26, 47.07], [4.51, 7.92, 46.35], [1.42, 7.92, 46.35], [2.97, 4.48, 46.42], [0.01, 6.8, 46.47], [0.01, 5.66, 45.05], [2.97, 5.41, 44.78], [1.51, 7.86, 43.52], [4.44, 7.86, 43.52], [0.01, 4.51, 43.59], [2.97, 6.74, 43.48], [2.97, 5.56, 42.09], [0.01, 5.56, 42.09], [4.45, 7.78, 40.63], [1.49, 7.78, 40.63], [2.97, 4.44, 40.63], [0.01, 6.68, 40.63], [0.01, 5.56, 39.18], [2.97, 5.56, 39.18], [1.49, 7.78, 37.72], [4.45, 7.78, 37.72], [0.01, 4.44, 37.72], [2.97, 6.68, 37.72], [2.97, 5.56, 36.26], [0.01, 5.56, 36.26], [4.45, 7.78, 34.81], [1.49, 7.78, 34.81], [2.97, 4.44, 34.81], [0.01, 6.68, 34.81], [0.01, 5.56, 33.35], [2.97, 5.56, 33.35], [1.49, 7.78, 31.89], [4.45, 7.78, 31.89], [0.01, 4.44, 31.89], [2.97, 6.68, 31.89], [2.97, 5.56, 30.44], [0.01, 5.56, 30.44], [4.44, 7.84, 28.97], [1.51, 7.84, 28.95], [2.98, 4.4, 29.03], [0.01, 6.77, 29.06], [0.08, 5.54, 27.69], [2.86, 5.46, 27.49], [1.51, 7.57, 26.16], [4.42, 7.56, 26.18], [0.0, 4.21, 26.44], [2.95, 6.4, 25.87], [4.5, 5.21, 25.6]], "largest_force_eV_per_A": 0.056}, "notes_on_the_results": {"warnings": ["Cu₂O's bare levels, and so the dipole, are those of its partly filled plane, and may be far from a real surface's. So may the line-up, where the crystals hardly bond.", "The joined cell has rearranged, moving an atom of Cu in Cu₂O by 1.8 Å, and another search could end elsewhere.", "Alone, the slab of Cu₂O has rearranged, moving an atom of Cu by 1.8 Å, much as in the joined cell. Its bare levels are that slab's, and the work is measured against it."]}, "run_times": ["structure search with the learned potential PET-MAD and D3 (204 atoms): 293 s on 16 vCPUs (AMD EPYC).", "r²SCAN+rVV10 potentials and edges of a bulk crystal in our DFT code, 2 runs (2 to 6 atoms): 6 s each on 16 vCPUs (AMD EPYC, Intel Xeon).", "HSE06 band edges of a bulk crystal in our DFT code, 2 runs (2 to 6 atoms): 4 to 9 s each on 16 vCPUs (AMD EPYC).", "r²SCAN+rVV10 relaxation of a slab in our DFT code, 3 runs (96 to 204 atoms): 104 to 3,851 s each on 16 vCPUs (AMD EPYC, Intel Xeon).", "r²SCAN+rVV10 single point of a slab in our DFT code, 3 runs (96 to 204 atoms): 31 to 737 s each on 16 vCPUs (AMD EPYC)."]}